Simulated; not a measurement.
{"series": "Adsorption of InMe3 on α-Al₂O₃(0001)", "what_changes": "how the surface is ended", "about": "These values are gathered from the members' own records, and the series may have further members that aren't given here. A pair of members is compared in the methods that have both. The methods disagree on it if two put it in opposite orders, each by more than any stated margin, and it's otherwise too close to tell if one is within that margin. Signs are counted likewise. A percentage is null where the mean size is within the margin. Agreement between methods doesn't show that they're right.", "quantities": [{"quantity": "adsorption energy, in eV", "methods_and_checks": ["Plane-wave PAW DFT, with one adsorbate in a periodic slab's cell. A learned potential proposed the poses, r²SCAN+rVV10 relaxed the best, and the other functionals took its lowest structure, which they relaxed again on metals and left as it was elsewhere, so another form may be lower in them. Each value is for the lowest structure found in which the adsorbate stays whole, counted from the clean slab and the free adsorbate, and is negative for binding. A member that reacted in every start, or in effect in its lowest structure, is missing. Reactions weren't searched for and no barrier was calculated, so a member with no remark on a lower product may be only metastable too. Members can also differ in their cell, as each one's coverage shows, and unlike surfaces in their slab's thickness and in how fully they're ended."], "members": [{"member": "chlorinated α-Al₂O₃(0001), with 5.1 terminal Cl and 5.1 bridging OH per nm²", "note": "0.7 per nm²; In partly bonded to the surface's Cl at 2.98 Å; the search also met a lower product of a reaction, at -1.01 eV in r²SCAN+rVV10; its class is unchecked against measurements", "r²SCAN+rVV10": -0.53, "rev-vdW-DF2": -0.41, "RPBE-D3": -0.38, "HSE06-D3": -0.58, "ωB97M-V": -0.52}, {"member": "fluorinated α-Al₂O₃(0001), with 15.3 bridging F per nm²", "note": "0.7 per nm²; no bond to the surface; its class is unchecked against measurements", "r²SCAN+rVV10": -0.45, "rev-vdW-DF2": -0.37, "RPBE-D3": -0.48, "HSE06-D3": -0.57, "ωB97M-V": -0.47}, {"member": "fluorinated α-Al₂O₃(0001), with 5.1 terminal F and 5.1 bridging F per nm²", "note": "0.7 per nm²; C bonded to the surface's Al at 2.02 Å, with 1 In–C bond much stretched, with 1 Al–F bond of the slab opened; the search also met a lower product of a reaction, at -2.17 eV in r²SCAN+rVV10; its class is unchecked against measurements; its own record has a doubt", "r²SCAN+rVV10": -1.48, "rev-vdW-DF2": -1.22, "RPBE-D3": -1.12, "HSE06-D3": -1.42, "ωB97M-V": -1.36}, {"member": "hydroxylated α-Al₂O₃(0001), with 15.3 bridging OH per nm²", "note": "0.7 per nm²; In bonded to the surface's O at 2.33 Å; its class is unchecked against measurements", "r²SCAN+rVV10": -1.29, "rev-vdW-DF2": -1.06, "RPBE-D3": -1.07, "HSE06-D3": -1.35, "ωB97M-V": -1.3}, {"member": "hydroxylated α-Al₂O₃(0001), with 5.1 terminal OH and 5.1 bridging OH per nm²", "note": "0.7 per nm²; C bonded to the surface's Al at 2.11 Å, with 1 In–C bond much stretched, with 1 O–H bond of the slab opened; its class is unchecked against measurements; its own record has a doubt", "r²SCAN+rVV10": -1.13, "rev-vdW-DF2": -0.87, "RPBE-D3": -0.81, "HSE06-D3": -1.08, "ωB97M-V": -0.98}], "agreement": {"margin": 0.05, "all methods": {"on_each_member's_sign": {"agree": 5, "disagree": 0}, "on_each_pair's_order": {"agree": 8, "disagree": 1, "too_close_to_tell": 1}}, "rev-vdW-DF2 against r²SCAN+rVV10": {"on_each_member's_sign": {"agree": 5, "disagree": 0}, "on_each_pair's_order": {"agree": 9, "disagree": 0, "too_close_to_tell": 1}, "mean_difference": 0.19, "mean_absolute_difference_as_percent_of_the_mean_size": 19.5, "mean_absolute_difference_in_changes_between_members_as_percent_of_their_mean_size": 17.7}, "RPBE-D3 against r²SCAN+rVV10": {"on_each_member's_sign": {"agree": 5, "disagree": 0}, "on_each_pair's_order": {"agree": 8, "disagree": 1, "too_close_to_tell": 1}, "mean_difference": 0.204, "mean_absolute_difference_as_percent_of_the_mean_size": 22.1, "mean_absolute_difference_in_changes_between_members_as_percent_of_their_mean_size": 33.7}, "HSE06-D3 against r²SCAN+rVV10": {"on_each_member's_sign": {"agree": 5, "disagree": 0}, "on_each_pair's_order": {"agree": 9, "disagree": 0, "too_close_to_tell": 1}, "mean_difference": -0.024, "mean_absolute_difference_as_percent_of_the_mean_size": 7.0, "mean_absolute_difference_in_changes_between_members_as_percent_of_their_mean_size": 16.7}, "ωB97M-V against r²SCAN+rVV10": {"on_each_member's_sign": {"agree": 5, "disagree": 0}, "on_each_pair's_order": {"agree": 9, "disagree": 0, "too_close_to_tell": 1}, "mean_difference": 0.05, "mean_absolute_difference_as_percent_of_the_mean_size": 6.4, "mean_absolute_difference_in_changes_between_members_as_percent_of_their_mean_size": 16.7}}}]}